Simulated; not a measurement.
{"material": "I4₁/amd YSi₂(103) on Pnma Sr₂Si(010)", "family": "metals on semiconductors and insulators", "design": {"substrate": "Sr2Si", "film": "YSi2", "fit": 1}, "method": "One abrupt interface between two stoichiometric slabs in vacuum, at 0 K, with the film strained to the substrate. Each crystal was relaxed beforehand in r²SCAN+rVV10 in VASP. The learned potential PET-MAD ranked its faces and endings, and with D3 chose the arrangement, and but for a ferromagnet set the film's thinning and inner displacements and each slab's far face, which DFT holds as they are. r²SCAN+rVV10 in our DFT code (PAW, 480 eV, dipole correction) relaxed up to 6 Å on each side of the interface, and the same atoms of each slab alone, for up to three pairs of endings. The values are those of the pair with the highest work of separation less what its two cuts cost in the potential. Band edges are those of the unstrained bulk crystals in HSE06, plus any spin–orbit shift from r²SCAN in VASP, lined up by the atoms' potentials in each slab's middle, and followed to the interface along any field there.", "check_against_measurements": {"summary": "The barriers were compared with published measurements on 249 pairs, whatever face was measured and with a pair's two barriers related by its measured gap, and were 0.45 eV off for electrons and 0.53 for holes (root mean square), with the largest misses on wide gaps. Their differences between two substrates under one metal beat predicting none, though for electrons only narrowly without the gaps of over 5 eV, but those between two metals on one substrate didn't: they were 0.44 eV off against 0.38, though 70% of those measured at 0.2 eV or more had the right sign. The works were compared with those of 62 pairs, mostly from liquid drops on ceramics or glass and then raised by 28% (the median by which the solid metals' calculated surface energies exceed their liquids' measured surface tensions), and were 0.76 J/m² too high on average, most of all on nitrides, SiC and diamond, and their differences were worse than predicting none (1.04 against 0.54 J/m²). The dipole is unchecked. Where two metals' barriers were calculated to differ by 0.65 eV or more, the measured difference was typically a third of that, so a ranking of metals is the calculation's, and may not hold in real contacts. The 25 electron barriers that were calculated at 0.6 eV or less, with 1.5 eV or more for holes, were 0.5 eV too low on average. About a fifth of the library was added after this comparison: most of its magnets, ordered alloys and semimetals, every crystal of over 24 atoms, and those with Pr, Nd or a noble gas. Eleven electron barriers with those metals, seven of them Cr's, were then 0.77 eV off, or 0.43 without Cr on BN, which was 2.2 eV too low. Three more were stopped unfinished.", "properties": {"electron barrier": {"bar": "missed, with an error in a change of substrate of 0.63 eV, against a bar of 0.40 and 1.31 for predicting no change", "least_change_taken_as_resolved": "0.65 eV"}, "hole barrier": {"bar": "missed, with an error in a change of substrate of 0.80 eV, against a bar of 0.40 and 1.71 for predicting no change", "least_change_taken_as_resolved": "0.8 eV"}}, "failed": {"a barrier's change between two metals on one substrate": "an error of 0.44 eV, against a bar of 0.40 and 0.38 for predicting no change", "work of separation": "an error in a change of 1.04 J/m², against a bar of 0.45 and 0.54 for predicting no change"}}, "warnings": ["Nothing tests whether the two crystals would react, or whether this interface could be grown. Other faces, endings or oxygen contents can give very different values."], "caution": "Some of these results are doubtful; see the notes after them.", "substrate": {"formula": "Sr2Si", "space_group": "Pnma", "lattice_lengths_A": [8.091, 5.12, 9.56], "face": "(010)", "cells_in_the_ending": 1, "outer_planes_before_relaxing": "Sr₄Si₂, Sr₄Si₂ at 2.6 Å", "hse06_gap_eV": 0.79, "spin_orbit_coupling_included": true, "bare_ionisation_energy_eV": 3.15, "bare_electron_affinity_eV": 2.36}, "film": {"formula": "YSi2", "space_group": "I4_1/amd", "lattice_lengths_A": [3.953, 3.953, 14.593], "face": "(103)", "cells_in_the_ending": 1, "outer_planes_before_relaxing": "Si, YSi at 0.8 Å, YSi at 1.6 Å, Si at 2.3 Å", "bare_work_function_eV": 4.39}, "fit": "4 cells of YSi₂(103) on 2 of Sr₂Si(010), with [010] along [100], in 154.7 Å² and 204 atoms; the film is strained by +2.3% and +1.7% in the plane and −1.8% along its normal", "values": {"electron_barrier_eV": 0.01, "hole_barrier_eV": 0.78, "work_of_separation_J_per_m2": 1.48, "shortest_distance_across_A": 2.35, "interface_dipole_eV": 2.02}, "standard_errors": {"electron_barrier_eV": 0.2, "hole_barrier_eV": 0.2}, "definitions": {"electron_barrier_eV": "The substrate's conduction edge less the Fermi level.", "hole_barrier_eV": "The Fermi level less the substrate's valence edge.", "work_of_separation_J_per_m2": "The energy to part the interface into two relaxed slabs, with the film still strained.", "shortest_distance_across_A": "The shortest distance between an atom of the substrate and one of the film.", "interface_dipole_eV": "How far joining raises the film's levels against the substrate's, from where a common vacuum level puts them.", "standard_errors": "Rough allowances for tied endings, a field in a slab or charge in r²SCAN's bands. They aren't statistical, and leave out the method's own error."}, "search": ["the learned potential PET-MAD, with D3's dispersion, relaxed 32 placings, and has a work of separation of 1.53 J/m² for this one", "Sr₂Si ends, before relaxing and in one cell of its face, in Sr₄Si₂, Sr₄Si₂ at 2.6 Å", "YSi₂ ends, before relaxing and in one cell of its face, in Si, YSi at 0.8 Å, YSi at 1.6 Å, Si at 2.3 Å"], "other_endings": [], "bonding": "shortest distance across 2.35 Å (Si–Si, the film's atom first); contacts within 1.17 times their covalent radii and 0.7 Å of both atoms' shortest: Si–Si 3.9 per nm² at 2.35–2.57 Å, Si–Sr 7.8 per nm² at 2.93–3.56 Å, Y–Si 0.6 per nm² at 3.14 Å, Y–Sr 3.9 per nm² at 3.28–3.81 Å", "structure": {"cell_A": [[8.091, 0.0, 0.0], [0.0, 19.12, 0.0], [0.0, 0.0, 48.0]], "symbols": "Sr Sr Sr Sr Si Si Sr Sr Sr Sr Si Si Sr Sr Sr Sr Si Si Sr Sr Sr Sr Si Si Sr Sr Sr Sr Si Si Sr Sr Sr Sr Si Si Sr Sr Sr Sr Si Si Sr Sr Sr Sr Si Si Sr Sr Sr Sr Si Si Sr Sr Sr Sr Si Si Sr Sr Sr Sr Si Si Sr Sr Sr Sr Si Si Sr Sr Sr Sr Si Si Sr Sr Sr Sr Si Si Sr Sr Sr Sr Si Si Sr Sr Sr Sr Si Si Sr Sr Sr Sr Si Si Sr Sr Sr Sr Si Si Si Si Y Y Si Si Si Si Y Y Si Si Si Si Y Y Si Si Si Si Y Y Si Si Si Si Y Y Si Si Si Si Y Y Si Si Si Si Y Y Si Si Si Si Y Y Si Si Si Si Y Y Si Si Si Si Y Y Si Si Si Si Y Y Si Si Si Si Y Y Si Si Si Si Y Y Si Si Si Si Y Y Si Si Si Si Y Y Si Si Si Si Y Y Si Si", "substrate_atoms": 108, "positions_from_the_learned_potential_A": [[3.79, 6.46, 7.73], [7.84, 7.87, 7.74], [3.05, 1.13, 7.01], [7.1, 3.64, 7.02], [2.04, 3.92, 7.62], [6.08, 0.85, 7.61], [4.25, 3.1, 9.93], [0.2, 1.67, 9.93], [5.21, 8.85, 10.06], [1.17, 5.48, 10.06], [6.1, 5.74, 9.86], [2.06, 8.59, 9.87], [3.89, 6.46, 12.57], [7.94, 7.88, 12.57], [2.82, 0.74, 12.57], [6.86, 4.04, 12.57], [1.99, 3.8, 12.57], [6.04, 0.98, 12.57], [4.2, 3.1, 15.13], [0.15, 1.68, 15.13], [5.27, 8.82, 15.13], [1.23, 5.52, 15.13], [6.1, 5.76, 15.13], [2.05, 8.58, 15.13], [3.89, 6.46, 17.69], [7.94, 7.88, 17.69], [2.82, 0.74, 17.69], [6.86, 4.04, 17.69], [1.99, 3.8, 17.69], [6.04, 0.98, 17.69], [4.2, 3.1, 20.25], [0.15, 1.68, 20.25], [5.27, 8.82, 20.25], [1.23, 5.52, 20.25], [6.1, 5.76, 20.25], [2.05, 8.58, 20.25], [3.89, 6.46, 22.81], [7.94, 7.88, 22.81], [2.82, 0.74, 22.81], [6.86, 4.04, 22.81], [1.99, 3.8, 22.81], [6.04, 0.98, 22.81], [4.19, 3.01, 25.29], [0.28, 1.68, 25.34], [5.15, 8.85, 25.41], [0.99, 5.49, 25.3], [5.91, 5.84, 25.37], [1.97, 8.55, 25.56], [3.14, 6.21, 27.76], [7.67, 8.25, 27.8], [3.03, 0.7, 28.35], [6.58, 4.38, 28.0], [1.54, 3.46, 28.0], [6.08, 1.22, 27.31], [3.79, 16.02, 7.73], [7.84, 17.43, 7.74], [3.05, 10.69, 7.01], [7.1, 13.2, 7.02], [2.04, 13.48, 7.62], [6.08, 10.41, 7.61], [4.25, 12.66, 9.93], [0.2, 11.23, 9.93], [5.21, 18.41, 10.06], [1.17, 15.04, 10.06], [6.1, 15.3, 9.86], [2.06, 18.15, 9.87], [3.89, 16.02, 12.57], [7.94, 17.44, 12.57], [2.82, 10.3, 12.57], [6.86, 13.6, 12.57], [1.99, 13.36, 12.57], [6.04, 10.54, 12.57], [4.2, 12.66, 15.13], [0.15, 11.24, 15.13], [5.27, 18.38, 15.13], [1.23, 15.08, 15.13], [6.1, 15.32, 15.13], [2.05, 18.14, 15.13], [3.89, 16.02, 17.69], [7.94, 17.44, 17.69], [2.82, 10.3, 17.69], [6.86, 13.6, 17.69], [1.99, 13.36, 17.69], [6.04, 10.54, 17.69], [4.2, 12.66, 20.25], [0.15, 11.24, 20.25], [5.27, 18.38, 20.25], [1.23, 15.08, 20.25], [6.1, 15.32, 20.25], [2.05, 18.14, 20.25], [3.89, 16.02, 22.81], [7.94, 17.44, 22.81], [2.82, 10.3, 22.81], [6.86, 13.6, 22.81], [1.99, 13.36, 22.81], [6.04, 10.54, 22.81], [4.43, 12.7, 25.31], [0.36, 11.34, 25.42], [5.24, 18.3, 25.25], [1.39, 15.17, 25.27], [6.3, 15.36, 25.38], [2.15, 18.2, 25.45], [4.0, 15.86, 27.95], [7.91, 17.65, 27.75], [3.01, 10.12, 28.4], [7.43, 13.95, 28.04], [2.33, 13.14, 27.53], [6.05, 10.94, 28.13], [0.01, 0.44, 40.99], [0.02, 4.64, 40.4], [6.08, 17.51, 40.14], [6.08, 2.33, 39.57], [6.09, 5.63, 39.63], [0.02, 0.11, 38.73], [0.01, 16.92, 38.01], [0.01, 1.91, 37.23], [0.02, 5.1, 37.26], [6.08, 18.78, 36.48], [6.08, 2.86, 36.53], [0.02, 16.5, 35.74], [6.09, 4.68, 35.05], [0.09, 18.33, 34.24], [0.06, 2.39, 34.29], [6.1, 16.05, 33.52], [6.14, 0.14, 33.59], [6.1, 4.24, 32.8], [6.12, 1.94, 32.11], [0.05, 15.46, 31.11], [8.07, 18.85, 31.32], [0.13, 3.63, 30.77], [6.11, 16.48, 30.35], [5.94, 1.64, 29.69], [2.03, 10.0, 40.99], [2.04, 14.2, 40.4], [0.01, 7.95, 40.14], [0.01, 11.89, 39.57], [0.02, 15.19, 39.63], [2.04, 9.67, 38.73], [2.04, 7.36, 38.01], [2.04, 11.47, 37.23], [2.04, 14.66, 37.26], [0.02, 9.22, 36.48], [0.02, 12.42, 36.53], [2.04, 6.94, 35.74], [0.02, 14.24, 35.05], [2.02, 8.8, 34.3], [2.02, 11.95, 34.25], [0.01, 6.5, 33.55], [8.04, 9.71, 33.57], [0.03, 13.75, 32.76], [8.05, 11.42, 31.97], [2.08, 5.93, 31.35], [1.84, 9.07, 31.45], [2.05, 13.24, 30.54], [0.07, 6.81, 30.42], [8.08, 11.04, 29.59], [4.06, 0.44, 40.99], [4.07, 4.64, 40.4], [2.04, 17.51, 40.14], [2.03, 2.33, 39.57], [2.04, 5.63, 39.63], [4.06, 0.11, 38.73], [4.06, 16.92, 38.01], [4.06, 1.91, 37.23], [4.06, 5.1, 37.26], [2.04, 18.78, 36.48], [2.04, 2.86, 36.53], [4.06, 16.5, 35.74], [2.04, 4.68, 35.05], [4.07, 18.36, 34.31], [4.08, 2.39, 34.28], [2.03, 16.1, 33.5], [2.09, 0.23, 33.51], [2.09, 4.05, 32.79], [2.16, 1.69, 31.64], [4.03, 15.57, 31.28], [4.24, 18.7, 31.48], [4.06, 3.7, 30.72], [2.05, 16.69, 30.38], [0.04, 1.54, 28.59], [6.08, 10.0, 40.99], [6.09, 14.2, 40.4], [4.06, 7.95, 40.14], [4.06, 11.89, 39.57], [4.07, 15.19, 39.63], [6.08, 9.67, 38.73], [6.08, 7.36, 38.01], [6.08, 11.47, 37.23], [6.08, 14.66, 37.26], [4.06, 9.22, 36.48], [4.06, 12.42, 36.53], [6.09, 6.94, 35.74], [4.06, 14.24, 35.05], [6.0, 8.76, 34.24], [6.03, 11.95, 34.27], [4.07, 6.52, 33.56], [4.0, 9.8, 33.49], [3.97, 13.67, 32.76], [3.92, 11.16, 31.52], [6.08, 5.89, 31.11], [6.06, 9.16, 31.3], [5.96, 13.14, 30.83], [4.04, 7.03, 30.5], [4.44, 12.84, 28.5]], "relaxed_positions_A": [[3.79, 6.46, 7.73], [7.84, 7.87, 7.74], [3.05, 1.13, 7.01], [7.1, 3.64, 7.02], [2.04, 3.92, 7.62], [6.08, 0.85, 7.61], [4.25, 3.1, 9.93], [0.2, 1.67, 9.93], [5.21, 8.85, 10.06], [1.17, 5.48, 10.06], [6.1, 5.74, 9.86], [2.06, 8.59, 9.87], [3.89, 6.46, 12.57], [7.94, 7.88, 12.57], [2.82, 0.74, 12.57], [6.86, 4.04, 12.57], [1.99, 3.8, 12.57], [6.04, 0.98, 12.57], [4.2, 3.1, 15.13], [0.15, 1.68, 15.13], [5.27, 8.82, 15.13], [1.23, 5.52, 15.13], [6.1, 5.76, 15.13], [2.05, 8.58, 15.13], [3.89, 6.46, 17.69], [7.94, 7.88, 17.69], [2.82, 0.74, 17.69], [6.86, 4.04, 17.69], [1.99, 3.8, 17.69], [6.04, 0.98, 17.69], [4.2, 3.1, 20.25], [0.15, 1.68, 20.25], [5.27, 8.82, 20.25], [1.23, 5.52, 20.25], [6.1, 5.76, 20.25], [2.05, 8.58, 20.25], [3.89, 6.46, 22.81], [7.94, 7.88, 22.81], [2.82, 0.74, 22.81], [6.86, 4.04, 22.81], [1.99, 3.8, 22.81], [6.04, 0.98, 22.81], [4.19, 3.03, 25.32], [0.26, 1.66, 25.35], [5.09, 8.81, 25.45], [0.99, 5.46, 25.32], [5.95, 5.85, 25.28], [1.92, 8.56, 25.54], [2.59, 6.18, 28.14], [7.62, 8.37, 27.84], [3.02, 0.71, 28.36], [6.44, 4.46, 28.01], [1.41, 3.38, 27.92], [6.06, 1.22, 27.31], [3.79, 16.02, 7.73], [7.84, 17.43, 7.74], [3.05, 10.69, 7.01], [7.1, 13.2, 7.02], [2.04, 13.48, 7.62], [6.08, 10.41, 7.61], [4.25, 12.66, 9.93], [0.2, 11.23, 9.93], [5.21, 18.41, 10.06], [1.17, 15.04, 10.06], [6.1, 15.3, 9.86], [2.06, 18.15, 9.87], [3.89, 16.02, 12.57], [7.94, 17.44, 12.57], [2.82, 10.3, 12.57], [6.86, 13.6, 12.57], [1.99, 13.36, 12.57], [6.04, 10.54, 12.57], [4.2, 12.66, 15.13], [0.15, 11.24, 15.13], [5.27, 18.38, 15.13], [1.23, 15.08, 15.13], [6.1, 15.32, 15.13], [2.05, 18.14, 15.13], [3.89, 16.02, 17.69], [7.94, 17.44, 17.69], [2.82, 10.3, 17.69], [6.86, 13.6, 17.69], [1.99, 13.36, 17.69], [6.04, 10.54, 17.69], [4.2, 12.66, 20.25], [0.15, 11.24, 20.25], [5.27, 18.38, 20.25], [1.23, 15.08, 20.25], [6.1, 15.32, 20.25], [2.05, 18.14, 20.25], [3.89, 16.02, 22.81], [7.94, 17.44, 22.81], [2.82, 10.3, 22.81], [6.86, 13.6, 22.81], [1.99, 13.36, 22.81], [6.04, 10.54, 22.81], [4.45, 12.7, 25.32], [0.38, 11.37, 25.39], [5.25, 18.29, 25.24], [1.41, 15.18, 25.28], [6.32, 15.36, 25.36], [2.16, 18.2, 25.44], [4.04, 15.86, 27.97], [7.91, 17.64, 27.79], [3.0, 10.13, 28.4], [7.45, 13.93, 28.03], [2.34, 13.15, 27.54], [6.02, 11.0, 28.16], [0.03, 0.36, 41.02], [0.04, 4.56, 40.43], [6.11, 17.43, 40.17], [6.1, 2.25, 39.6], [6.11, 5.54, 39.66], [0.04, 0.02, 38.76], [0.04, 16.84, 38.04], [0.04, 1.82, 37.26], [0.04, 5.01, 37.29], [6.11, 18.69, 36.51], [6.11, 2.77, 36.57], [0.04, 16.42, 35.78], [6.11, 4.6, 35.08], [0.08, 18.28, 34.29], [0.06, 2.35, 34.33], [6.12, 16.04, 33.57], [6.15, 0.1, 33.63], [6.14, 4.2, 32.83], [6.16, 1.93, 32.12], [0.09, 15.54, 31.12], [8.1, 18.86, 31.4], [0.13, 3.68, 30.77], [6.12, 16.52, 30.33], [5.85, 1.65, 29.71], [2.06, 9.92, 41.02], [2.07, 14.12, 40.43], [0.04, 7.87, 40.17], [0.03, 11.81, 39.6], [0.04, 15.1, 39.66], [2.06, 9.58, 38.76], [2.06, 7.28, 38.04], [2.06, 11.38, 37.26], [2.06, 14.57, 37.29], [0.04, 9.13, 36.51], [0.04, 12.33, 36.57], [2.07, 6.86, 35.78], [0.04, 14.16, 35.08], [2.05, 8.73, 34.33], [2.03, 11.93, 34.3], [0.04, 6.45, 33.58], [8.07, 9.64, 33.61], [0.02, 13.8, 32.77], [8.07, 11.44, 32.05], [2.15, 5.95, 31.36], [1.88, 9.1, 31.5], [2.04, 13.28, 30.57], [0.14, 6.84, 30.37], [8.08, 11.09, 29.68], [4.08, 0.36, 41.02], [4.09, 4.56, 40.43], [2.06, 17.43, 40.17], [2.06, 2.25, 39.6], [2.07, 5.54, 39.66], [4.08, 0.02, 38.76], [4.08, 16.84, 38.04], [4.08, 1.82, 37.26], [4.08, 5.01, 37.29], [2.06, 18.69, 36.51], [2.06, 2.77, 36.57], [4.09, 16.42, 35.78], [2.07, 4.6, 35.08], [4.09, 18.3, 34.34], [4.11, 2.36, 34.32], [2.06, 16.08, 33.54], [2.08, 0.17, 33.56], [2.09, 4.09, 32.81], [2.15, 1.79, 31.82], [4.05, 15.59, 31.31], [4.24, 18.75, 31.53], [4.11, 3.74, 30.8], [2.09, 16.78, 30.34], [-0.02, 1.53, 28.64], [6.1, 9.92, 41.02], [6.11, 14.12, 40.43], [4.08, 7.87, 40.17], [4.08, 11.81, 39.6], [4.09, 15.1, 39.66], [6.11, 9.58, 38.76], [6.1, 7.28, 38.04], [6.11, 11.38, 37.26], [6.11, 14.57, 37.29], [4.09, 9.13, 36.51], [4.08, 12.33, 36.57], [6.11, 6.86, 35.78], [4.09, 14.16, 35.08], [6.03, 8.72, 34.3], [6.08, 11.91, 34.33], [4.11, 6.48, 33.58], [4.04, 9.77, 33.51], [4.0, 13.67, 32.77], [3.95, 11.19, 31.55], [6.17, 5.91, 31.23], [6.1, 9.16, 31.4], [5.98, 13.2, 30.87], [4.18, 7.04, 30.44], [4.46, 12.85, 28.52]], "largest_force_eV_per_A": 0.051}, "notes_on_the_results": {"known_limit": "The crystals have begun to react or mix, which the values include, where atoms have lost at least half of their shortest bonds to their own crystal and are bonded to the other: 1 Si of YSi₂ (from Si to Si). Against measurements of liquid metals on crystals with a gap, this method's works of separation did worse than predicting no change. They are those of ideal, clean faces, and can be many times the measured ones, above all on diamond, SiC and nitrides.", "warnings": ["The Fermi level has reached r²SCAN's own conduction band, whose carriers hold it back, so the barriers are less sure. The edges are read just behind the relaxed atoms.", "The interface has rearranged, moving an atom of Sr in Sr₂Si by 1.3 Å and an atom of Si in YSi₂ by 2.4 Å. The work includes that, and another search could end elsewhere."]}, "run_times": ["structure search with the learned potential PET-MAD and D3 (204 atoms): 476 s on 16 vCPUs (AMD EPYC).", "r²SCAN+rVV10 potentials and edges of a bulk crystal in our DFT code (12 atoms): 6 s on 16 vCPUs (AMD EPYC).", "HSE06 band edges of a bulk crystal in our DFT code (12 atoms): 10 s on 16 vCPUs (AMD EPYC).", "r²SCAN+rVV10 relaxation of a slab in our DFT code, 2 runs (96 to 204 atoms): 68 to 619 s each on 16 vCPUs (AMD EPYC).", "r²SCAN+rVV10 single point of a slab in our DFT code (204 atoms): 199 s on 60 vCPUs (AMD EPYC).", "r²SCAN+rVV10 relaxation of a slab in our DFT code (108 atoms): 454 s on 16 vCPUs (AMD EPYC).", "r²SCAN+rVV10 single point of a slab in our DFT code (108 atoms): 352 s on 16 vCPUs (AMD EPYC).", "r²SCAN+rVV10 single point of a slab in our DFT code (96 atoms): 44 s on 16 vCPUs (AMD EPYC)."]}